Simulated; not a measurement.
{"property": "energy of slip along a plane", "host": "TiC", "host_structure": "rock-salt", "slip": "slip by 1/2[1 -1 0] on (1 1 1)", "series": ["The slip by 1/2[1 -1 0] on (1 1 1) in rock-salt crystals", "Slip in rock-salt TiC"], "definition": "It's the generalised stacking-fault energy: the excess over the perfect crystal, for each unit of area, as the crystal above a plane slips on that below. Its highest value is the unstable fault energy, and isn't a dislocation's Peierls barrier. On the straight path the atoms and the cell relax only along the normal. Its second half mirrors its first. On the free path they also relax sideways, at right angles to the vector. No atom relaxes along the vector, and the plane keeps its smallest cell, so a lower route may exist.", "method": "r²SCAN, with plane waves and PAW, in a leaning periodic cell of 18 atoms with no vacuum, and one slip plane in its 22 Å. The learned potential PET-MAD mapped 121 shifts, up to 1.1 Å to either side of the straight path. Its lowest route gave the free path's starts. The plane waves faded out smoothly about a cutoff of 390 eV, with Gaussian smearing of 0.2 eV, and energies are taken to zero width. It was relaxed on 11×11×1 (generalised) k-points, and its energy is on 18×18×2 (generalised). The DFT code's search for lower electronic states ran on each final structure, and included magnetic ones. PBEsol, RPBE and LDA repeated the highest points as single points on r²SCAN's structures, at 390, 390 and 390 eV. The structures were scaled by 0.992 for PBEsol, 1.007 for RPBE and 0.985 for LDA, which brings the pure host to that functional's own volume. There is no spin–orbit coupling, and no vibration or temperature. Neighbours are listed out to 2.64 Å, or to 1.22 times the nearest one's distance if that is more.", "known_errors": "The energy of slip hasn't been checked against measurements. Cells half as long again moved six curves' tops by 0.3% on average. A search on a wider grid, with about four times the points, found no lower unbroken path for any of 20 curves drawn at random.", "geometry_r2SCAN": {"vector_in_the_printed_cells_ang": [1.53, -2.65, 0.0], "its_length_ang": 3.06, "gap_between_the_atomic_planes_ang": 1.249}, "straight_path": {"highest_energy_mJ_per_m2": {"r2SCAN": 3825, "PBEsol": 3976, "RPBE": 3470, "LDA": 4160}, "agreement": "The methods agree on the sign. They span 690, or 18% of their mean size.", "its_share_of_the_vector": 0.5, "steepest_slope_r2SCAN_GPa": 39.74, "curve_r2SCAN": {"share_of_the_vector": [0.083, 0.167, 0.25, 0.333, 0.417, 0.5], "energy_mJ_per_m2": [380, 1272, 2270, 3111, 3646, 3825], "restoring_stress_GPa": [27.88, 39.42, 37.52, 27.57, 14.0, 0.0], "expansion_along_the_normal_ang": [0.04, 0.12, 0.22, 0.3, 0.35, 0.37], "shortest_distance_across_the_plane_ang": ["Ti–C 2.02", "Ti–C 1.95", "Ti–C 1.92", "Ti–C 1.92", "Ti–C 1.92", "Ti–C 1.92"]}, "at_the_highest_point_r2SCAN": {"on_the_coarser_mesh_mJ_per_m2": 3876, "nearest_inequivalent_atoms": [{"element": "Ti", "height_ang": -3.32, "neighbours_ang": "3 C at 2.142, 3 C at 2.199", "bader_charge_e": 1.79}, {"element": "C", "height_ang": -2.01, "neighbours_ang": "3 Ti at 2.112, 3 Ti at 2.199", "bader_charge_e": -1.88}, {"element": "Ti", "height_ang": -0.85, "neighbours_ang": "1 C at 1.920, 3 C at 2.112", "bader_charge_e": 1.7}, {"element": "C", "height_ang": 0.85, "neighbours_ang": "1 Ti at 1.920, 3 Ti at 2.148", "bader_charge_e": -1.57}, {"element": "Ti", "height_ang": 2.07, "neighbours_ang": "3 C at 2.148, 3 C at 2.160", "bader_charge_e": 1.8}, {"element": "C", "height_ang": 3.32, "neighbours_ang": "3 Ti at 2.160, 3 Ti at 2.179", "bader_charge_e": -1.78}], "cell_ang": [[3.06, 0.0, 0.0], [1.53, 2.65, 0.0], [-0.765, 1.325, 22.858]], "atoms_ang": ["C 3.060 1.767 0.719", "Ti 1.530 0.883 1.965", "C 1.530 2.650 3.218", "Ti 3.060 1.767 4.453", "C 1.530 0.883 5.722", "Ti 1.530 2.650 6.933", "C 3.060 1.767 8.242", "Ti 1.530 0.883 9.399", "C 2.295 1.325 11.104", "Ti 2.295 3.092 12.325", "C 0.765 2.208 13.568", "Ti 2.295 1.325 14.843", "C 2.295 3.092 16.076", "Ti 0.765 2.208 17.341", "C 2.295 1.325 18.579", "Ti 2.295 3.092 19.835", "C 0.765 2.208 21.079", "Ti 2.295 1.325 22.330"]}}, "free_path": {"highest_energy_mJ_per_m2": {"r2SCAN": 2934, "PBEsol": 2938, "RPBE": 2669, "LDA": 3053}, "agreement": "The methods agree on the sign. They span 384, or 13% of their mean size.", "its_share_of_the_vector": 0.5, "curve_r2SCAN": {"share_of_the_vector": [0.083, 0.167, 0.25, 0.333, 0.417, 0.5, 0.583, 0.667, 0.75, 0.833, 0.917], "energy_mJ_per_m2": [372, 1192, 2017, 2586, 2864, 2934, 2864, 2586, 2017, 1192, 372], "restoring_stress_GPa": [26.7, 34.6, 28.43, 16.09, 5.85, 0.0, -5.85, -16.09, -28.43, -34.6, -26.7], "expansion_along_the_normal_ang": [0.04, 0.12, 0.19, 0.22, 0.21, 0.2, 0.21, 0.22, 0.19, 0.12, 0.04], "move_to_the_side_ang": [0.03, 0.13, 0.27, 0.44, 0.61, 0.74, 0.61, 0.44, 0.27, 0.13, 0.03], "shortest_distance_across_the_plane_ang": ["Ti–C 2.04", "Ti–C 2.00", "Ti–C 2.01", "Ti–C 2.05", "Ti–C 2.11", "Ti–C 2.17", "Ti–C 2.11", "Ti–C 2.05", "Ti–C 2.01", "Ti–C 2.00", "Ti–C 2.04"]}, "at_the_highest_point_r2SCAN": {"on_the_coarser_mesh_mJ_per_m2": 2961, "nearest_inequivalent_atoms": [{"element": "Ti", "height_ang": -3.19, "neighbours_ang": "3 C at 2.155, 3 C at 2.170", "bader_charge_e": 1.79}, {"element": "C", "height_ang": -1.93, "neighbours_ang": "2 Ti at 2.148, 2 Ti at 2.165, 2 Ti at 2.171", "bader_charge_e": -1.81}, {"element": "Ti", "height_ang": -0.7, "neighbours_ang": "2 C at 2.148, 1 C at 2.163, 1 C at 2.170, 2 C at 2.309", "bader_charge_e": 1.73}, {"element": "C", "height_ang": 0.7, "neighbours_ang": "1 Ti at 2.170, 2 Ti at 2.203, 1 Ti at 2.234, 2 Ti at 2.309, 1 C at 2.643", "bader_charge_e": -1.67}, {"element": "Ti", "height_ang": 2.04, "neighbours_ang": "1 C at 2.134, 2 C at 2.151, 2 C at 2.203, 1 C at 2.234", "bader_charge_e": 1.79}, {"element": "C", "height_ang": 3.25, "neighbours_ang": "1 Ti at 2.134, 2 Ti at 2.151, 3 Ti at 2.182", "bader_charge_e": -1.81}], "cell_ang": [[3.06, 0.0, 0.0], [1.53, 2.65, 0.0], [-0.127, 1.694, 22.689]], "atoms_ang": ["C 3.120 1.801 0.628", "Ti 1.590 0.918 1.877", "C 1.589 2.684 3.125", "Ti 3.118 1.800 4.370", "C 1.587 0.916 5.624", "Ti 1.585 2.682 6.858", "C 3.117 1.800 8.117", "Ti 1.577 0.910 9.347", "C 3.005 1.735 10.757", "Ti 2.984 3.489 12.090", "C 1.465 2.613 13.307", "Ti 2.993 1.728 14.588", "C 2.995 3.496 15.817", "Ti 1.464 2.612 17.081", "C 2.994 1.729 18.320", "Ti 2.994 3.495 19.574", "C 1.464 2.612 20.819", "Ti 2.994 1.729 22.070"]}}, "perfect_crystal_r2SCAN": {"space_group": "Fm-3m (225)", "unstrained_cell_to_which_the_indices_refer": {"a_ang": 4.328, "b_ang": 4.328, "c_ang": 4.328, "alpha": 90.0, "beta": 90.0, "gamma": 90.0}, "bulk_modulus_at_fixed_shape_and_sites_GPa": 263, "atoms": [{"element": "C", "neighbours_ang": "6 Ti at 2.164", "bader_charge_e": -1.79}, {"element": "Ti", "neighbours_ang": "6 C at 2.164", "bader_charge_e": 1.79}]}, "run_times": ["r²SCAN relaxation of the perfect crystal, in the DFT code (2 atoms): 14 s on 8 vCPUs (AMD EPYC).", "a search of paths of slip on the learned potential PET-MAD (10 atoms): 31 s on 16 vCPUs (AMD EPYC).", "r²SCAN single points of the perfect crystal, in the DFT code (18 atoms): 44 s on 8 vCPUs (Intel Xeon).", "r²SCAN relaxations and single points along a slip, in the DFT code, 3 runs (18 atoms): 409 to 2,545 s each on 16 vCPUs (AMD EPYC, Intel Xeon).", "PBEsol search for the perfect crystal's volume, in the DFT code (2 atoms): 12 s on 8 vCPUs (AMD EPYC 9755).", "PBEsol single points on r²SCAN's structures, in the DFT code (18 atoms): 206 s on 16 vCPUs (Intel Xeon 6975P-C).", "RPBE search for the perfect crystal's volume, in the DFT code (2 atoms): 7 s on 8 vCPUs (AMD EPYC 9755).", "RPBE single points on r²SCAN's structures, in the DFT code (18 atoms): 215 s on 16 vCPUs (Intel Xeon).", "LDA search for the perfect crystal's volume, in the DFT code (2 atoms): 5 s on 8 vCPUs (AMD EPYC 9755).", "LDA single points on r²SCAN's structures, in the DFT code (18 atoms): 145 s on 16 vCPUs (Intel Xeon 6975P-C)."]}